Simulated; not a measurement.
{"material": "amorphous As₃₉Ge₁₃S₄₈", "family": "chalcogenide glasses", "design": {"Ge": 13, "As": 39, "Sb": 0, "Si": 0, "Ga": 0, "chalcogens": {"S": 100}}, "nominal_atomic_percent": {"As": 39, "Ge": 13, "S": 48.0}, "method": "One small cell of this glass, which a learned potential quenched from the melt. r²SCAN-D3 in the DFT code relaxed the atoms without spin, in a cell whose volume the potential had set, and HSE06 was run on the result. A gap lies between a cell's highest filled and lowest empty levels at Γ. The gap without tail states leaves about four orbitals per hundred atoms out of each band. The formation energy is from the elements' crystals, with no correction. The quench is many orders of magnitude faster than any real melt's, and the glass has no hydrogen or pores, so a deposited film may be denser or lighter. This composition may crystallise or unmix when it is really melted. In tests r²SCAN-D3 lowered the potential's resting cells by 20 to 75 meV/atom, so the potential's structures are approximate.", "check_against_measurements": "None of these values has been checked against measurements.", "atoms_in_the_cell": {"As": 32, "Ge": 11, "S": 40}, "shows_crystalline_order": false, "formation_energy_ev_per_atom": -0.099, "r2scan_gap_ev": 0.136, "r2scan_gap_without_tail_states_ev": 1.812, "hse06_gap_ev": 0.209, "hse06_gap_without_tail_states_ev": 2.303, "relaxation": {"converged": true, "steps": 8, "energy_change_ev": -1.253, "largest_force_left_ev_per_angstrom": 0.058}, "structure_from_the_learned_potential": {"cubic_cell_side_angstrom": 13.205, "positions_angstrom": {"As": [[6.583, 8.938, 3.81], [7.94, 3.695, 2.026], [0.435, 7.431, 5.584], [1.485, 5.285, 4.862], [2.621, 3.18, 9.207], [3.968, 3.369, 11.343], [12.637, 5.804, 7.559], [5.252, 0.335, 5.904], [6.068, 1.717, 7.892], [9.793, 13.015, 4.749], [10.528, 5.189, 6.296], [10.845, 11.957, 1.75], [7.186, 8.793, 10.299], [3.985, 0.115, 2.991], [6.88, 10.255, 8.238], [0.157, 11.699, 3.87], [4.852, 10.85, 3.529], [2.671, 8.608, 5.687], [4.341, 4.026, 2.04], [2.989, 10.291, 1.912], [1.438, 0.948, 9.405], [1.643, 3.054, 12.255], [11.01, 10.896, 4.015], [9.214, 10.308, 7.185], [13.168, 11.071, 12.09], [7.007, 1.977, 3.62], [3.741, 6.311, 5.484], [6.893, 10.685, 2.175], [10.241, 12.468, 8.062], [5.451, 3.795, 4.296], [7.335, 5.341, 3.782], [3.062, 12.447, 6.744]], "Ge": [[12.999, 13.175, 5.8], [4.621, 7.771, 8.273], [6.925, 1.714, 10.972], [9.886, 2.927, 11.968], [6.056, 9.427, 0.273], [11.534, 8.162, 0.2], [6.096, 6.989, 2.415], [11.063, 9.88, 10.24], [11.3, 4.789, 0.637], [11.197, 6.963, 3.368], [8.689, 3.597, 8.766]], "S": [[9.157, 5.648, 8.039], [11.71, 2.669, 0.039], [5.881, 0.814, 2.038], [3.824, 9.257, 0.098], [12.773, 6.306, 13.134], [10.311, 11.987, 10.268], [1.772, 1.02, 6.128], [7.032, 3.847, 10.261], [10.064, 8.677, 11.826], [10.462, 2.686, 9.801], [11.251, 4.771, 2.888], [3.973, 6.268, 2.21], [6.346, 8.429, 7.022], [9.401, 5.038, 12.641], [4.852, 1.348, 11.769], [6.812, 10.534, 11.694], [10.003, 8.02, 1.83], [6.149, 4.051, 0.673], [11.364, 1.386, 5.245], [7.102, 0.237, 9.264], [12.813, 13.043, 2.129], [2.756, 8.962, 7.899], [6.873, 7.35, 0.349], [8.433, 1.337, 12.581], [12.416, 11.927, 7.578], [3.26, 12.841, 8.963], [3.142, 12.406, 1.103], [13.165, 8.023, 3.411], [13.153, 9.664, 0.625], [0.92, 4.104, 10.37], [0.079, 9.659, 10.387], [5.106, 7.867, 10.423], [0.759, 4.204, 6.713], [8.003, 2.438, 6.95], [9.409, 0.312, 2.549], [6.617, 11.898, 5.688], [10.103, 7.198, 5.303], [4.111, 5.693, 7.612], [1.412, 0.86, 11.658], [10.398, 8.837, 8.374]]}}, "structure_relaxed_by_dft": {"cubic_cell_side_angstrom": 13.205, "positions_angstrom": {"As": [[6.726, 8.989, 3.858], [7.597, 3.718, 1.967], [0.621, 7.318, 5.553], [1.638, 5.177, 4.906], [2.543, 3.035, 9.143], [3.938, 3.317, 11.178], [12.586, 5.989, 7.566], [5.206, 0.272, 5.894], [5.989, 1.616, 7.866], [9.846, 0.123, 4.758], [10.54, 5.189, 6.412], [10.851, 12.441, 1.643], [7.282, 8.563, 10.46], [3.729, 0.004, 3.18], [7.087, 9.99, 8.376], [0.136, 11.809, 3.683], [4.971, 10.714, 3.658], [2.815, 8.633, 5.643], [4.0, 4.206, 2.171], [3.034, 9.979, 2.047], [1.409, 0.872, 9.511], [1.793, 3.074, 12.323], [10.963, 11.211, 3.841], [9.372, 10.074, 7.225], [0.327, 10.988, 12.223], [6.647, 2.029, 3.582], [3.854, 6.27, 5.568], [6.885, 10.811, 2.192], [10.419, 12.259, 7.967], [5.149, 3.866, 4.332], [7.117, 5.253, 3.852], [3.035, 12.552, 6.852]], "Ge": [[13.089, 0.027, 5.661], [4.654, 7.73, 8.316], [6.894, 1.687, 10.897], [9.9, 2.992, 11.744], [6.048, 9.475, 0.326], [11.591, 8.215, 0.222], [6.003, 7.034, 2.535], [11.415, 9.723, 10.184], [11.231, 4.838, 0.482], [11.14, 6.83, 3.335], [8.581, 3.614, 8.626]], "S": [[9.092, 5.702, 8.084], [11.714, 2.76, 13.028], [5.409, 0.944, 2.05], [3.806, 9.171, 0.143], [12.788, 6.343, 13.156], [10.737, 11.865, 10.148], [1.772, 1.142, 6.227], [6.996, 3.833, 10.17], [10.205, 8.76, 11.812], [10.382, 2.647, 9.583], [11.159, 4.673, 2.729], [3.801, 6.46, 2.365], [6.487, 8.165, 7.142], [9.396, 5.075, 12.408], [4.862, 1.323, 11.677], [6.883, 10.427, 11.7], [10.025, 7.98, 1.816], [5.758, 4.1, 0.741], [11.504, 1.548, 5.38], [7.165, 0.231, 9.216], [12.941, 0.1, 2.035], [2.962, 9.135, 7.799], [6.812, 7.367, 0.458], [8.473, 1.405, 12.439], [12.475, 11.642, 7.168], [3.412, 13.021, 9.039], [3.125, 12.125, 1.326], [13.066, 7.978, 3.539], [13.022, 9.784, 0.849], [1.153, 4.245, 10.48], [0.377, 9.472, 10.563], [5.142, 7.724, 10.448], [0.596, 4.277, 6.718], [7.822, 2.536, 6.816], [9.457, 0.754, 2.609], [6.338, 11.616, 5.745], [9.959, 7.05, 5.194], [3.913, 5.727, 7.745], [1.301, 0.931, 11.749], [10.806, 8.709, 8.265]]}}, "run_times": ["a learned potential's quench at 0.5 K/ps in LAMMPS, 4 melts to a run, 4 runs (400 atoms): 6,453 to 6,578 s each on 4 vCPUs (AMD EPYC).", "a learned potential's quench of 6 small cells in LAMMPS (82 atoms): 279 s on 4 vCPUs (AMD EPYC).", "r²SCAN-D3 relaxation, 6 runs (77 to 83 atoms): 130 to 197 s each on 16 vCPUs (AMD EPYC, Intel Xeon).", "r²SCAN-D3 single point, 6 runs (77 to 83 atoms): 6 to 21 s each on 16 vCPUs (AMD EPYC, Intel Xeon).", "HSE06 single point, 6 runs (77 to 83 atoms): 21 to 73 s each on 16 vCPUs (AMD EPYC, Intel Xeon)."]}